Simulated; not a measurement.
{"formula": "La3AuSnS7", "space_group": "P6_3", "property": "band gap", "method": {"name": "HSE06, without phonons or spin–orbit coupling, but for the values that name the coupling", "program": "dft", "known_error": "In our tests on 150 semiconductors to which it gave 1 to 4 eV, HSE06 missed the measured gap by 0.3 eV on average, and was up to about 1 eV too narrow in ionic ones."}, "notes": ["HSE06's band edges were sought on its k-mesh, at points where the ground state's bands lie at or near their edges, and where its own levels pointed to a narrower gap. So a place that symmetry doesn't fix is usually taken from those bands, and is only rough.", "The change that spin–orbit coupling makes to the gap is from HSE06 made self-consistent with it.", "In our tests on 16 gaps under 4 eV, HSE06 with the coupling was 0.2 eV narrower than measured on average, and it can be 1 eV narrower in an ionic crystal.", "Coordinates of k are in the reciprocal axes of the conventional cell."], "values": {"band_gap_eV": 2.8, "gap_type": "indirect", "valence_top_at": "near k = (0, 0, 0.29)", "conduction_bottom_at": "K", "least_direct_gap_eV": 2.91, "least_direct_gap_at": "near k = (0, 0, 0.33)", "band_gap_with_spin_orbit_eV": 2.74, "least_direct_gap_with_spin_orbit_eV": 2.85}, "structure": {"cell": {"a": 10.453, "c": 6.091}, "sites": [["La", "6c", 0.1312, 0.3579, 0], ["Au", "2a", 0, 0, 0.0366], ["Sn", "2b", "1/3", "2/3", 0.4216], ["S", "2b", "1/3", "2/3", 0.8089], ["S", "6c", 0.0947, 0.5776, 0.2548], ["S", "6c", 0.0996, 0.2656, 0.523]], "relaxed_in": "r²SCAN", "starting_structure": "a guess, made by putting other elements into another crystal's structure, and relaxing or resizing it with learned potentials"}, "ground_state": {"method": "r²SCAN", "program": "dft", "energy_above_hull_meV_per_atom": 0, "band_gap_eV": 2.26, "band_gap_with_spin_orbit_eV": 2.19, "magnetic_order": "none"}, "run_times": {"this_property": ["HSE06 single point with band energies (24 atoms, 36 k-points, bands at 6 k-points): 1.7 min on 32 vCPUs (AMD EPYC).", "HSE06 single point with band energies (24 atoms, 12 k-points, bands at 2 k-points): 60 s on 16 vCPUs (AMD EPYC).", "HSE06+SOC single point with band energies (24 atoms, 12 k-points, bands at 2 k-points): 14 min on 8 vCPUs (AMD EPYC).", "Together these used 3.0 vCPU-hours."]}}